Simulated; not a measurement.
{"series": "O replaced by 2 Cl, on bare amorphous HfO₂", "what_changes": "the coverage", "about": "These values are gathered from the members' own records, and the series may have further members that aren't given here. A pair of members is compared in the methods that have both. The methods disagree on it if two put it in opposite orders, each by more than any stated margin, and it's otherwise too close to tell if one is within that margin. Signs are counted likewise. A percentage is null where the mean size is within the margin. Agreement between methods doesn't show that they're right.", "quantities": [{"quantity": "the mean energy of O(surface) + 2 HCl(g) → 2 Cl(surface) + H₂O(g), in eV", "methods_and_checks": ["r²SCAN+rVV10, on the lowest structures that a search on learned potentials and DFT's relaxations found. A mean or a change counts from the starting surface. RPBE, rev-vdW-DF2 and HSE06 are single points on the r²SCAN+rVV10 structures and lattice, and of those only rev-vdW-DF2 has dispersion. The cell keeps the untreated lattice, so a modified layer can be strained. Energies have no zero-point, thermal or spin–orbit terms, and none is a barrier. These values haven't been checked against measurements."], "members": [{"member": "0.8 per nm²", "note": "The added atoms lie on the surface, and break none of its back bonds. New bonds among the surface's own atoms: 1 Hf–O.", "r²SCAN+rVV10": -2.87, "RPBE": -1.84, "rev-vdW-DF2": -2.51, "HSE06": -2.55}, {"member": "2.5 per nm²", "note": "Back bonds broken in the cell, besides those of the atoms that were exchanged: 3. Added atoms that lie beneath a neighbour: 0. Atoms other than H, N, O, S and halogens that lie over 1.2 Å from the starting places that they best match: 1 Hf (up to 1.9 Å). New bonds among the surface's own atoms: 2 Hf–O.", "r²SCAN+rVV10": -2.06, "RPBE": -1.33, "rev-vdW-DF2": -1.81, "HSE06": -1.82}, {"member": "5.0 per nm²", "note": "Back bonds broken in the cell, besides those of the atoms that were exchanged: 4. Added atoms that lie beneath a neighbour: 1. Atoms other than H, N, O, S and halogens that lie over 1.2 Å from the starting places that they best match: 3 Hf (up to 4.8 Å; 1 lifted by over 1.5 Å, and at most 1.9). New bonds among the surface's own atoms: 4 Hf–O.", "r²SCAN+rVV10": -1.45, "RPBE": -0.67, "rev-vdW-DF2": -1.24, "HSE06": -1.15}, {"member": "7.5 per nm²", "note": "Back bonds broken in the cell, besides those of the atoms that were exchanged: 5. Added atoms that lie beneath a neighbour: 4. Atoms other than H, N, O, S and halogens that lie over 1.2 Å from the starting places that they best match: 2 Hf (up to 6.4 Å; 2 lifted by over 1.5 Å, and at most 5.0). New bonds among the surface's own atoms: 3 Hf–O. Its own record lists a doubt.", "r²SCAN+rVV10": -1.04, "RPBE": -0.53, "rev-vdW-DF2": -0.9, "HSE06": -0.85}], "agreement": {"margin": 0.03, "all methods": {"on_each_member's_sign": {"agree": 4, "disagree": 0}, "on_each_pair's_order": {"agree": 6, "disagree": 0}}, "RPBE against r²SCAN+rVV10": {"on_each_member's_sign": {"agree": 4, "disagree": 0}, "on_each_pair's_order": {"agree": 6, "disagree": 0}, "mean_difference": 0.762, "mean_absolute_difference_as_percent_of_the_mean_size": 41.1, "mean_absolute_difference_in_changes_between_members_as_percent_of_their_mean_size": 26.4}, "rev-vdW-DF2 against r²SCAN+rVV10": {"on_each_member's_sign": {"agree": 4, "disagree": 0}, "on_each_pair's_order": {"agree": 6, "disagree": 0}, "mean_difference": 0.24, "mean_absolute_difference_as_percent_of_the_mean_size": 12.9, "mean_absolute_difference_in_changes_between_members_as_percent_of_their_mean_size": 11.5}, "HSE06 against r²SCAN+rVV10": {"on_each_member's_sign": {"agree": 4, "disagree": 0}, "on_each_pair's_order": {"agree": 6, "disagree": 0}, "mean_difference": 0.263, "mean_absolute_difference_as_percent_of_the_mean_size": 14.2, "mean_absolute_difference_in_changes_between_members_as_percent_of_their_mean_size": 7.4}}}, {"quantity": "the rise of the vacuum level over the slab's inside, in eV", "methods_and_checks": [{"for": ["0.8 per nm²"], "about": "r²SCAN+rVV10, on the lowest structures that a search on learned potentials and DFT's relaxations found. A mean or a change counts from the starting surface. RPBE, rev-vdW-DF2 and HSE06 are single points on the r²SCAN+rVV10 structures and lattice, and of those only rev-vdW-DF2 has dispersion. The cell keeps the untreated lattice, so a modified layer can be strained. Energies have no zero-point, thermal or spin–orbit terms, and none is a barrier. These values haven't been checked against measurements."}, {"for": ["2.5 per nm²", "5.0 per nm²", "7.5 per nm²"], "about": "r²SCAN+rVV10, on the lowest structures that a search on learned potentials and DFT's relaxations found. A mean or a change counts from the starting surface. RPBE, rev-vdW-DF2 and HSE06 are single points on the r²SCAN+rVV10 structures and lattice, and of those only rev-vdW-DF2 has dispersion. The cell keeps the untreated lattice, so a modified layer can be strained. Energies have no zero-point, thermal or spin–orbit terms, and none is a barrier. These values haven't been checked against measurements. A rebuilt layer's shift of levels depends on the structure that its search ended in, which all the methods share. In 76 such layers a second search moved it by a mean 22% (0.24 eV) in r²SCAN+rVV10, and by up to 2 eV, with a change of sign. It moved 78 plain overlayers' shifts by a mean 4%, and seven of those by 0.05 to 0.5 eV."}], "members": [{"member": "0.8 per nm²", "r²SCAN+rVV10": 0.5, "RPBE": 0.51, "rev-vdW-DF2": 0.46, "HSE06": 0.52}, {"member": "2.5 per nm²", "r²SCAN+rVV10": 0.79, "RPBE": 0.83, "rev-vdW-DF2": 0.73, "HSE06": 0.78}, {"member": "5.0 per nm²", "r²SCAN+rVV10": 1.47, "RPBE": 1.5, "rev-vdW-DF2": 1.35, "HSE06": 1.51}, {"member": "7.5 per nm²", "note": "Its own record lists a doubt.", "r²SCAN+rVV10": 2.04, "RPBE": 2.08, "rev-vdW-DF2": 1.92, "HSE06": 2.1}], "agreement": {"margin": 0.03, "all methods": {"on_each_member's_sign": {"agree": 4, "disagree": 0}, "on_each_pair's_order": {"agree": 6, "disagree": 0}}, "RPBE against r²SCAN+rVV10": {"on_each_member's_sign": {"agree": 4, "disagree": 0}, "on_each_pair's_order": {"agree": 6, "disagree": 0}, "mean_difference": 0.03, "mean_absolute_difference_as_percent_of_the_mean_size": 2.5, "mean_absolute_difference_in_changes_between_members_as_percent_of_their_mean_size": 1.9}, "rev-vdW-DF2 against r²SCAN+rVV10": {"on_each_member's_sign": {"agree": 4, "disagree": 0}, "on_each_pair's_order": {"agree": 6, "disagree": 0}, "mean_difference": -0.085, "mean_absolute_difference_as_percent_of_the_mean_size": 7.1, "mean_absolute_difference_in_changes_between_members_as_percent_of_their_mean_size": 5.7}, "HSE06 against r²SCAN+rVV10": {"on_each_member's_sign": {"agree": 4, "disagree": 0}, "on_each_pair's_order": {"agree": 6, "disagree": 0}, "mean_difference": 0.0275, "mean_absolute_difference_as_percent_of_the_mean_size": 2.7, "mean_absolute_difference_in_changes_between_members_as_percent_of_their_mean_size": 4.3}}}, {"quantity": "the energy to take off HfCl₄(g), in eV", "methods_and_checks": ["r²SCAN+rVV10. Each value is one local removal from the lowest structure that a search found, with ligands from within 5 Å. What stays behind was only relaxed, so a value is an upper bound, and can jump by several eV between members with the atom that was within reach and how well its hole heals. All the methods share those structures, so their agreement doesn't make such a jump a trend in etching. None has been checked against a measurement. RPBE, rev-vdW-DF2 and HSE06 are single points on the r²SCAN+rVV10 structures and lattice, and of those only rev-vdW-DF2 has dispersion. The cell keeps the untreated lattice, so a modified layer can be strained. Energies have no zero-point, thermal or spin–orbit terms, and none is a barrier."], "members": [{"member": "2.5 per nm²", "note": "Bonds cut: 3 Hf–O and 5 Hf–Cl. It had 4 of its 4 ligands, but by the net change it left 1 of those behind, and took 1 from other atoms.", "r²SCAN+rVV10": 5.76, "RPBE": 3.16, "rev-vdW-DF2": 5.06, "HSE06": 4.68}, {"member": "5.0 per nm²", "note": "Bonds cut: 1 Hf–O and 2 Hf–Cl. It had 4 of its 4 ligands already.", "r²SCAN+rVV10": 1.9, "RPBE": -0.13, "rev-vdW-DF2": 1.56, "HSE06": 0.84}, {"member": "7.5 per nm²", "note": "Bonds cut: 4 Hf–Cl. It had 4 of its 4 ligands already. Its own record lists a doubt.", "r²SCAN+rVV10": 1.07, "RPBE": 0.0, "rev-vdW-DF2": 0.88, "HSE06": 0.5}], "agreement": {"margin": 0.03, "all methods": {"on_each_member's_sign": {"agree": 1, "disagree": 1, "too_close_to_tell": 1}, "on_each_pair's_order": {"agree": 2, "disagree": 1}}, "RPBE against r²SCAN+rVV10": {"on_each_member's_sign": {"agree": 1, "disagree": 1, "too_close_to_tell": 1}, "on_each_pair's_order": {"agree": 2, "disagree": 1}, "mean_difference": -1.9, "mean_absolute_difference_as_percent_of_the_mean_size": 65.3, "mean_absolute_difference_in_changes_between_members_as_percent_of_their_mean_size": 32.6}, "rev-vdW-DF2 against r²SCAN+rVV10": {"on_each_member's_sign": {"agree": 3, "disagree": 0}, "on_each_pair's_order": {"agree": 3, "disagree": 0}, "mean_difference": -0.41, "mean_absolute_difference_as_percent_of_the_mean_size": 14.1, "mean_absolute_difference_in_changes_between_members_as_percent_of_their_mean_size": 10.9}, "HSE06 against r²SCAN+rVV10": {"on_each_member's_sign": {"agree": 3, "disagree": 0}, "on_each_pair's_order": {"agree": 3, "disagree": 0}, "mean_difference": -0.903, "mean_absolute_difference_as_percent_of_the_mean_size": 31.0, "mean_absolute_difference_in_changes_between_members_as_percent_of_their_mean_size": 10.9}}}]}